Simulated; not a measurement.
{"reaction": "Mo(N(CH3)2)4 + HCl → Mo(N(CH3)2)3Cl + HN(CH3)2", "what": "Protolysis in the gas: the Cl of HCl takes the place of N(CH3)2 on Mo, and that leaves with its H.", "about": "One reaction of two uncharged molecules in the gas. The first is a precursor for atomic layer or chemical vapour deposition, a fragment of one or the product of its earlier exchanges, and the other a co-reactant, etchant, by-product or radical that it may meet. Such reactions run where doses overlap, and are only analogues of those on a surface. The reaction was listed by rule, so the same pair may react faster in another way, and its molecules may never have been made. Each is taken as a monomer, though some, such as BH3 and many of Al's, dimerise. Formulas show which atoms are joined, and no multiple bonds.", "method": {"program": "PySCF 2.15.1, in Gaussian basis sets with density fitting. Elements beyond Kr have scalar-relativistic core potentials, and lighter ones no relativity.", "search": "The learned potential OrbMol-v2 searched each molecule's shapes, conformers and spins. It sought the path from random guesses with the bonds half made, and by drawing the free molecules together, and followed each saddle down on both sides. Isomers of one complex are taken to interconvert freely.", "structures": "The lowest few forms of each molecule and the lowest path's saddles were relaxed in ωB97X-D3(BJ), in def2-TZVP with def2-SVP on C and H. So were that path's intermediates, and the reactants' complex and the deepest one where the potential binds them by over 34 kJ/mol, in one whole spin. That functional also gave the harmonic vibrations (by finite differences), the dipoles, the Mayer bond orders and the Hirshfeld charges, whose free atoms are spherical, spin-restricted Hartree–Fock ones.", "energies": "Single points on those structures in def2-TZVPD, with no counterpoise correction. ωB97M-V is the main method, and each molecule has the spin that is lowest in it. Open shells are unrestricted, and so is a singlet saddle, pair's complex or molecule with a partly filled d shell, where ωB97X-D3(BJ) finds that lower. Those states were tested for stability only in that functional, from which the others start. The d⁰ molecules of Cr, Ru and Os were tested too, unless a doubt says otherwise, but are taken as open shells only where all four functionals prefer that by 8 kJ/mol or more, since exact exchange favours it. Other singlet molecules are restricted and untested. r²SCAN has no exact exchange, and usually puts barriers too low. Spin–orbit coupling is left out, but for the levels of free O, OH and halogen atoms, which are from separate first-order PBE0 runs in our DFT code.", "thermal_terms": "Ideal gases at 1 bar, of rigid rotors with unscaled harmonic vibrations, each in one conformer. The entropy of modes under about 100 cm⁻¹ is damped by Grimme's formula. All the methods share these terms.", "rates": "Transition-state theory from the free reactants over each saddle, with Eckart's tunnelling. That is in series with their meeting, as hard spheres 5 Å across, and with the products' parting, by detailed balance with such a meeting (or for a single product, with its falling apart at kT/h). They're forward rates, in the limit of high pressure, with any complex in a steady state. An error of 10 kJ/mol changes one eightfold at 300 °C. The shared entropies' error can be tenfold too, and isn't in the spread."}, "known_errors": ["Against measurements on small molecules, ωB97M-V missed three of our five marks. Its reaction enthalpies are off by 7 kJ/mol on average (8%) in 27 cases with no transition metal, which passed, and by 20 (24%) in 14 with one, which missed. Its 16 rates of abstraction are off threefold on average, which passed. Its 12 other rates are off twentyfold, and their changes between like cases by 106%, which missed. The worst are its only two of transition metals: Ti(NMe2)4 with NH3 is ten million times too slow, for no known reason, and Fe(CO)4 with H2, which changes spin, 20,000 times too fast. Its 20 activation energies are off by 7 kJ/mol (42%), which missed. In that order CCSD(T), which lacks that Ti case, is off by 6%, 16%, elevenfold, eightfold and 21%. Four more cases have no calculated rate. Nearly all the rates are of silanes and germanes, and none is of Mo, W, Ru, Rh or Ir, nor of an exchange between centres, a silylation, an addition to an oxo or a transfer of O.", "In 47 random cases with a rate, most of them small, a separate search from other random starts gave one over ten times higher in 1 (2%), by 300,000 times, and over ten times lower in 2.", "DFT refines only the potential's lowest saddle for a stage, unless that fails. "], "molecules": {"Mo(N(CH3)2)4": {"spin": "singlet", "reacting_bonds": ["Mo–N 1.93 Å, order 0.96"], "charges_e": ["Mo +0.64"], "dipole_D": 0.0, "symmetry_number": 4}, "HCl": {"spin": "singlet", "reacting_bonds": ["H–Cl 1.28 Å, order 0.99"], "dipole_D": 1.26, "symmetry_number": 1}, "Mo(N(CH3)2)3Cl": {"spin": "singlet", "other_spins_over_it_kJ_mol": {"triplet": {"ωB97M-V": 15.7, "PW6B95-D3(BJ)": 16.7, "PBE0-D3(BJ)": 8.4, "r²SCAN-D4": 3.2}}, "reacting_bonds": ["Mo–Cl 2.31 Å, order 0.95"], "charges_e": ["Mo +0.60"], "dipole_D": 3.88, "symmetry_number": 1}, "HN(CH3)2": {"spin": "singlet", "reacting_bonds": ["H–N 1.01 Å, order 0.98"], "dipole_D": 1.07, "symmetry_number": 1}}, "reaction_enthalpy_at_298_K_kJ_mol": {"ωB97M-V": -65.1, "PW6B95-D3(BJ)": -69.3, "PBE0-D3(BJ)": -65.4, "r²SCAN-D4": -66.1, "range": "4.2 kJ/mol, 6% of their mean size", "signs": "agree"}, "of_which_zero_point_kJ_mol": 15.2, "reaction_entropy_at_298_K_J_mol_K": 43.4, "ωB97M-V_reaction_free_energy_at_1_bar_kJ_mol": {"100 °C": -81.6, "200 °C": -86.1, "300 °C": -90.5, "400 °C": -94.8}, "paths": [{"whole_spin": "singlet", "tries": 100, "path": "The lowest found. A lower one may exist.", "stages": [{"saddle_between": "the reactants' complex and the products' complex, by descents in DFT", "imaginary_mode_cm-1": "107i", "enthalpy_over_the_free_reactants_at_298_K_kJ_mol": {"ωB97M-V": -6.7, "PW6B95-D3(BJ)": -7.6, "PBE0-D3(BJ)": -7.1, "r²SCAN-D4": -5.2, "range": "2.4 kJ/mol, of values near zero", "signs": "agree"}, "of_which_zero_point_kJ_mol": 1.4, "entropy_at_298_K_J_mol_K": -102.2, "parting": ["Mo–N 1.93 Å, order 0.95", "H–Cl 1.28 Å, order 0.98"], "forming": ["Mo–Cl 4.71 Å, order 0.00", "H–N 4.16 Å, order 0.00"], "charge_on_the_first_reactants_atoms_e": -0.05, "structure_Å": "Mo 0.00 0.00 0.00; C -0.13 -1.51 -2.56; H 0.95 -1.42 -2.40; H -0.35 -1.17 -3.60; H -0.41 -2.58 -2.50; N -0.85 -0.69 -1.59; C -2.29 -0.80 -1.73; H -2.63 -0.43 -2.71; H -2.64 -1.85 -1.63; H -2.79 -0.20 -0.95; C 2.12 1.31 -1.63; H 3.04 0.91 -2.09; H 2.28 2.39 -1.45; H 1.30 1.21 -2.35; N 1.79 0.60 -0.40; C 2.81 0.74 0.61; H 2.51 0.21 1.53; H 3.00 1.80 0.88; H 3.78 0.31 0.28; C 1.05 -2.45 1.32; H 0.64 -3.43 1.00; H 1.87 -2.19 0.63; H 1.49 -2.58 2.33; N 0.04 -1.41 1.31; C -1.09 -1.73 2.16; H -0.78 -1.83 3.22; H -1.84 -0.93 2.11; H -1.57 -2.69 1.87; C -1.57 2.52 -0.20; H -1.00 3.47 -0.19; H -2.61 2.76 0.10; H -1.60 2.14 -1.24; N -0.99 1.52 0.67; C -0.87 1.98 2.04; H -0.28 2.92 2.12; H -0.37 1.21 2.66; H -1.87 2.18 2.48; Cl 1.72 -0.15 4.38; H 0.90 -0.53 5.29"}], "lowest_complexes_found": [{"what": "the products' complex", "enthalpy_over_the_free_reactants_at_298_K_kJ_mol": {"ωB97M-V": -118.1, "PW6B95-D3(BJ)": -118.2, "PBE0-D3(BJ)": -108.7, "r²SCAN-D4": -108.3, "range": "9.9 kJ/mol, 9% of their mean size", "signs": "agree"}, "entropy_at_298_K_J_mol_K": -144.3, "parting": ["Mo–N 2.47 Å, order 0.25", "H–Cl 2.39 Å, order 0.04"], "forming": ["Mo–Cl 2.39 Å, order 0.85", "H–N 1.02 Å, order 0.93"], "charge_on_the_first_reactants_atoms_e": 0.21}]}], "rates": {"°C": [100, 200, 300, 400], "log10_rate_constant_cm3_per_molecule_and_s": {"ωB97M-V": [-11.0, -11.1, -11.2, -11.3], "PW6B95-D3(BJ)": [-10.8, -11.0, -11.1, -11.2], "PBE0-D3(BJ)": [-10.9, -11.1, -11.2, -11.2], "r²SCAN-D4": [-11.2, -11.3, -11.3, -11.4], "range": [0.4, 0.3, 0.2, 0.2]}, "ωB97M-V_log10_chance_per_collision": [-1.6, -1.8, -1.9, -2.0], "ωB97M-V_limited_at_300_°C_by": "a saddle", "ωB97M-V_tunnelling_factor_at_the_highest_saddle": [1.0, 1.0, 1.0, 1.0]}, "doubts": ["Some of these results are doubtful; see the notes after them."], "notes_on_the_results": {"doubts": ["Its highest saddle lies below the free reactants in electronic energy, where transition-state theory overstates the rate."]}, "run_times": ["search over shapes, conformers and spins, with the learned potential OrbMol-v2, 2 runs (29 to 37 atoms): 168 to 236 s each on 16 vCPUs (AMD EPYC).", "ωB97X-D3(BJ) relaxations and vibrations, and single points in four functionals, in PySCF, 2 runs (29 to 37 atoms): 5,296 to 9,004 s each on 16 vCPUs (AMD EPYC, Intel Xeon).", "search over shapes, conformers and spins, with the learned potential OrbMol-v2, 2 runs (2 to 10 atoms): 10 to 25 s each on 4 vCPUs (AMD EPYC).", "ωB97X-D3(BJ) relaxations and vibrations, and single points in four functionals, in PySCF, 2 runs (2 to 10 atoms): 8 to 95 s each on 4 vCPUs (AMD EPYC).", "search for a reaction's path, with the learned potential OrbMol-v2 (39 atoms): 3,760 s on 16 vCPUs (AMD EPYC).", "ωB97X-D3(BJ) single points along a path, and a saddle search from its top, in PySCF (39 atoms): 13,594 s on 32 vCPUs (AMD EPYC).", "ωB97X-D3(BJ) relaxation of a complex, its vibrations, and single points in four functionals, in PySCF, 2 runs (39 atoms): 11,773 to 15,362 s each on 32 vCPUs (AMD EPYC)."]}